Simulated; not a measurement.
{"material": "Fm-3m VN(100) on P4mm BaTiO₃(100)", "family": "metals on semiconductors and insulators", "design": {"substrate": "BaTiO3", "film": "VN", "fit": 1}, "method": "One abrupt interface between two stoichiometric slabs in vacuum, at 0 K, with the film strained to the substrate. Indices are on the axes of each space group's standard setting. Each crystal was relaxed beforehand in r²SCAN+rVV10 in VASP. The learned potential PET-MAD ranked its faces and endings, and with D3 chose the arrangement, and but for magnetic metals and some other magnets set the film's thinning and inner displacements and each slab's far face, which DFT holds as they are. r²SCAN+rVV10 in our DFT code (PAW, 480 eV, dipole correction) relaxed up to 6 Å on each side of the interface, and the same atoms of each slab alone, for up to three pairs of endings. The values are those of the pair with the highest work of separation less the cost of its two cuts, which is the potential's less what the bare slabs gain in DFT. Band edges are those of the unstrained bulk crystals in HSE06, plus any spin–orbit shift from r²SCAN in VASP, lined up by the atoms' potentials in each slab's middle, and followed to the interface along any field there.", "check_against_measurements": {"summary": "The barriers were compared with published measurements on 249 pairs, whatever face was measured and with a pair's two barriers related by its measured gap, and were 0.45 eV off for electrons and 0.53 for holes (root mean square), with the largest misses on wide gaps. Their differences between two substrates under one metal beat predicting none, though for electrons only narrowly without the gaps of over 5 eV, but those between two metals on one substrate didn't: they were 0.44 eV off against 0.38, though 70% of those measured at 0.2 eV or more had the right sign. The works were compared with those of 62 pairs, mostly from liquid drops on ceramics or glass and then raised by 28% (the median by which the solid metals' calculated surface energies exceed their liquids' measured surface tensions), and were 0.76 J/m² too high on average, most of all on nitrides, SiC and diamond, and their differences were worse than predicting none (1.04 against 0.54 J/m²). The dipole is unchecked. Where two metals' barriers were calculated to differ by 0.65 eV or more, the measured difference was typically a third of that, so a ranking of metals is the calculation's, and may not hold in real contacts. The 25 electron barriers that were calculated at 0.6 eV or less, with 1.5 eV or more for holes, were 0.5 eV too low on average. About a fifth of the library was added after this comparison: most of its magnets, ordered alloys and semimetals, every crystal of over 24 atoms, and those with Pr, Nd or a noble gas. Eleven electron barriers with those metals, seven of them Cr's, were then 0.77 eV off, or 0.43 without Cr on BN, which was 2.2 eV too low. Three more were stopped unfinished.", "properties": {"electron barrier": {"bar": "missed, with an error in a change of substrate of 0.63 eV, against a bar of 0.40 and 1.31 for predicting no change", "least_change_taken_as_resolved": "0.65 eV"}, "hole barrier": {"bar": "missed, with an error in a change of substrate of 0.80 eV, against a bar of 0.40 and 1.71 for predicting no change", "least_change_taken_as_resolved": "0.8 eV"}}, "failed": {"a barrier's change between two metals on one substrate": "an error of 0.44 eV, against a bar of 0.40 and 0.38 for predicting no change", "work of separation": "an error in a change of 1.04 J/m², against a bar of 0.45 and 0.54 for predicting no change"}}, "known_limit": "Against measurements of liquid metals on crystals with a gap, this method's works of separation did worse than predicting no change. They are those of ideal, clean faces, and can be many times the measured ones, above all on diamond, SiC and nitrides.", "warnings": ["VN is taken to have no magnetic order, and so has no spin here, whether or not r²SCAN would give it a moment.", "Nothing tests how far the two crystals would react in time, or whether this interface could be grown. Other faces, endings or oxygen contents can give very different values."], "caution": "Some of these results are doubtful; see the notes after them.", "substrate": {"formula": "BaTiO3", "space_group": "P4mm", "lattice_lengths_A": [3.976, 3.976, 4.038], "face": "(100)", "cells_in_the_ending": 1, "outer_planes_before_relaxing": "TiO₂, BaO at 2.0 Å", "on_the_relaxed_bare_face": "each element's outermost atom lies at a depth of 0.0 Å for O, 0.1 Å for Ti and 1.9 Å for Ba", "hse06_gap_eV": 3.28, "r2scan_rvv10_gap_without_spin_orbit_coupling_eV": 2.21, "spin_orbit_coupling_included": true, "bare_ionisation_energy_eV": 7.45, "bare_electron_affinity_eV": 4.16}, "film": {"formula": "VN", "space_group": "Fm-3m", "lattice_lengths_A": [4.099, 4.099, 4.099], "face": "(100)", "cells_in_the_ending": 1, "outer_planes_before_relaxing": "VN, VN at 2.0 Å", "on_the_relaxed_bare_face": "each element's outermost atom lies at a depth of 0.0 Å for N and 0.3 Å for V", "note": "The lattice lengths are the unstrained crystal's, and the bare levels the strained film's.", "bare_work_function_eV": 3.84}, "fit": "2 cells of VN(100) on 1 of BaTiO₃(100), with [010] along [010], in 16.1 Å² and 49 atoms; the film is strained by −1.5% and −3.0% in the plane and +1.5% along its normal", "values": {"electron_barrier_eV": 0.17, "hole_barrier_eV": 3.12, "work_of_separation_J_per_m2": 2.69, "shortest_distance_across_A": 2.01, "interface_dipole_eV": -0.49}, "standard_errors": {"electron_barrier_eV": 0.2, "hole_barrier_eV": 0.2, "interface_dipole_eV": 0.2}, "definitions": {"electron_barrier_eV": "The substrate's conduction edge less the Fermi level.", "hole_barrier_eV": "The Fermi level less the substrate's valence edge.", "work_of_separation_J_per_m2": "The energy to part the interface into two relaxed slabs, with the film still strained.", "shortest_distance_across_A": "The shortest distance between an atom of the substrate and one of the film.", "interface_dipole_eV": "How far joining raises the film's levels against the substrate's, from where a common vacuum level puts them.", "standard_errors": "Rough allowances for tied endings, a field in a slab, charge in r²SCAN's bands or a semimetal's gap on the k-mesh. They aren't statistical, and leave out the method's own error."}, "search": ["the learned potential PET-MAD, with D3's dispersion, relaxed 32 placings of 2 pairs of endings, and has a work of separation of 2.84 J/m² for this one", "BaTiO₃ ends, before relaxing and in one cell of its face, in TiO₂, BaO at 2.0 Å", "VN ends, before relaxing and in one cell of its face, in VN, VN at 2.0 Å"], "other_endings": [], "bonding": "shortest distance across 2.01 Å (N–Ti, the film's atom first); contacts within 1.17 times their covalent radii and 0.7 Å of both atoms' shortest: N–Ti 6.2 per nm² at 2.01 Å, V–O 12.5 per nm² at 2.07–2.08 Å", "structure": {"cell_A": [[3.976, 0.0, 0.0], [0.0, 4.038, 0.0], [0.0, 0.0, 44.8]], "symbols": "Ba O Ti O O Ba O Ti O O Ba O Ti O O Ba O Ti O O Ba O Ti O O V N V N V N V N V N V N V N V N V N V N V N V N", "substrate_atoms": 25, "positions_from_the_learned_potential_A": [[0.01, 0.02, 7.27], [1.98, 1.97, 7.23], [2.0, 2.07, 9.12], [1.99, 3.97, 9.13], [3.97, 1.98, 9.14], [0.0, 0.01, 11.18], [1.99, 1.97, 11.17], [1.99, 2.09, 13.14], [1.99, 3.95, 13.14], [0.0, 1.97, 13.14], [0.0, 0.01, 15.12], [1.99, 1.97, 15.12], [1.99, 2.09, 17.11], [1.99, 3.95, 17.11], [0.0, 1.97, 17.11], [0.0, 0.01, 19.1], [1.99, 1.97, 19.1], [1.94, 2.08, 21.03], [2.01, 3.94, 21.1], [0.04, 1.97, 21.1], [0.0, 4.02, 23.09], [2.0, 1.97, 23.09], [1.99, 1.99, 24.99], [1.99, 4.0, 25.09], [0.01, 2.01, 25.1], [0.09, 4.0, 37.3], [2.08, 4.0, 37.57], [0.1, 1.97, 35.5], [0.1, 3.99, 35.35], [0.09, 4.0, 33.3], [0.09, 1.98, 33.3], [0.01, 1.89, 31.34], [0.01, 3.96, 31.21], [0.03, 3.9, 29.05], [0.02, 1.94, 29.2], [0.01, 2.1, 27.14], [0.01, 0.01, 27.1], [2.08, 1.98, 37.3], [0.1, 1.98, 37.57], [2.08, 3.99, 35.5], [2.08, 1.98, 35.35], [2.08, 1.98, 33.3], [2.08, 4.0, 33.3], [1.99, 0.09, 31.34], [2.0, 2.06, 31.2], [2.01, 2.1, 29.04], [2.01, 0.03, 29.2], [2.0, 3.93, 27.12], [2.0, 1.94, 27.07]], "relaxed_positions_A": [[0.01, 0.02, 7.27], [1.98, 1.97, 7.23], [2.0, 2.07, 9.12], [1.99, 3.97, 9.13], [3.97, 1.98, 9.14], [0.0, 0.01, 11.18], [1.99, 1.97, 11.17], [1.99, 2.09, 13.14], [1.99, 3.95, 13.14], [0.0, 1.97, 13.14], [0.0, 0.01, 15.12], [1.99, 1.97, 15.12], [1.99, 2.09, 17.11], [1.99, 3.95, 17.11], [0.0, 1.97, 17.11], [0.0, 0.01, 19.1], [1.99, 1.97, 19.1], [2.0, 2.09, 21.08], [1.99, 3.95, 21.09], [-0.01, 1.97, 21.09], [0.0, 4.04, 23.11], [1.99, 1.98, 23.07], [1.99, 2.02, 25.02], [1.99, 3.99, 25.09], [-0.0, 2.01, 25.08], [0.0, 4.1, 37.34], [1.99, 4.1, 37.61], [0.0, 2.07, 35.54], [0.0, 4.09, 35.39], [0.0, 4.1, 33.34], [0.0, 2.08, 33.34], [-0.0, 1.98, 31.35], [0.0, 4.04, 31.27], [-0.0, 4.05, 29.06], [0.0, 2.05, 29.24], [-0.0, 2.07, 27.15], [0.0, 0.03, 27.09], [1.99, 2.08, 37.34], [0.0, 2.08, 37.61], [1.99, 4.09, 35.54], [1.99, 2.08, 35.39], [1.99, 2.08, 33.34], [1.99, 4.1, 33.34], [1.99, 0.11, 31.35], [1.99, 2.11, 31.24], [1.99, 2.18, 28.97], [1.99, 0.11, 29.25], [1.99, 3.94, 27.16], [1.99, 1.94, 27.03]], "largest_force_eV_per_A": 0.059}, "notes_on_the_results": {"warnings": ["The Fermi level has reached r²SCAN's own conduction band, whose carriers hold it back, so the barriers are less sure. The edges are read just behind the relaxed atoms."]}, "run_times": ["structure search with the learned potential PET-MAD and D3 (49 atoms): 144 s on 16 vCPUs (Intel Xeon).", "r²SCAN+rVV10 potentials and edges of a bulk crystal in our DFT code (5 atoms): 7 s on 16 vCPUs (Intel Xeon).", "HSE06 band edges of a bulk crystal in our DFT code (5 atoms): 14 s on 16 vCPUs (Intel Xeon).", "r²SCAN+rVV10 relaxation of a slab in our DFT code, 3 runs (24 to 49 atoms): 19 to 167 s each on 16 vCPUs (AMD EPYC, Intel Xeon).", "r²SCAN+rVV10 single point of a slab in our DFT code, 3 runs (24 to 49 atoms): 21 to 59 s each on 16 vCPUs (AMD EPYC, Intel Xeon)."]}